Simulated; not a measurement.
{"formula": "Ag5Sn2Se7", "space_group": "C2", "property": "Bader charges", "method": {"name": "r²SCAN+rVV10, with Bader's analysis of the density", "program": "our DFT code", "known_error": "In our tests on over 100 crystals, our DFT code's and VASP's mean charges of an element differed by 0.01 e in the median, and by about 0.3 e at most, in perchlorates, where our DFT code's match a calculation with all the electrons."}, "notes": ["Sites are numbered by element in the order of the structure's list, and are given only where an element's atoms differ by 0.05 e or more.", "A Bader charge is not an oxidation state: in a salt it's usually smaller, and in an alloy it also counts how the atoms share the space.", "Our own script averages the atoms' charges, and gives any maximum of the density on a bond between two like atoms of a non-metal or metalloid to those atoms.", "Electrons between the atoms, as in an electride, count as an atom's unless the density has a maximum there.", "The values leave out spin–orbit coupling."], "values": {"mean_charges_e": {"Ag": 0.34, "Sn": 1.25, "Se": -0.6}, "charges_of_unlike_sites_e": {"Se1": -0.66, "Se2": -0.58, "Se3": -0.59, "Se4": -0.59}, "mean_basin_volumes_Å3": {"Ag": 23.3, "Sn": 21.9, "Se": 30.9}}, "structure": {"cell": {"a": 13.262, "b": 6.12, "c": 9.388, "beta": 98.72}, "sites": [["Ag", "2a", 0, 0, 0], ["Ag", "4c", 0.1402, 0.0339, 0.4334], ["Ag", "4c", 0.2051, 0.5285, 0.1391], ["Sn", "4c", 0.0755, 0.5044, 0.719], ["Se", "2b", 0, 0.7548, 0.5], ["Se", "4c", 0.0672, 0.269, 0.2119], ["Se", "4c", 0.1458, 0.7721, 0.9164], ["Se", "4c", 0.2194, 0.2789, 0.6455]], "relaxed_in": "r²SCAN+rVV10", "starting_structure": "a guess, made by putting other elements into another crystal's structure, and relaxing or resizing it with learned potentials"}, "ground_state": {"method": "r²SCAN+rVV10", "program": "our DFT code", "energy_above_hull_meV_per_atom": 34, "magnetic_order": "none"}, "run_times": {"this_property": ["Our DFT code, r²SCAN+rVV10 single point with Bader charges (14 atoms, 240 k-points): 52 s on 16 vCPUs (AMD EPYC)."]}}